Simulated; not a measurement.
{"material": "F-43m TiCoSb(100) on Pa-3 PtAs₂(100)", "family": "junctions of semiconductors and insulators", "design": {"substrate": "PtAs2", "film": "TiCoSb", "fit": 1}, "method": "One abrupt interface between two stoichiometric slabs in vacuum, at 0 K, with the film strained to the substrate. Indices are on the axes of each space group's standard setting. Each crystal was relaxed beforehand in r²SCAN+rVV10 in VASP. The learned potential PET-MAD ranked its faces and endings, and with D3 chose the arrangement, and but for magnetic metals and some other magnets set the film's thinning and inner displacements and each slab's far face, which DFT holds as they are. r²SCAN+rVV10 in our DFT code (PAW, 480 eV, dipole correction) relaxed up to 6 Å on each side of the interface, and the same atoms of each slab alone, for up to three pairs of endings. The values are those of the pair with the highest work of separation less the cost of its two cuts, which is the potential's less what the bare slabs gain in DFT. Band edges are those of the unstrained bulk crystals in HSE06, plus any spin–orbit shift, lined up by the atoms' potentials in each slab's middle, and followed to the interface along any field there. The spin–orbit shifts of PtAs₂ and TiCoSb are from r²SCAN in VASP.", "check_against_measurements": {"summary": "The valence offsets were compared with published measurements on 103 pairs, whatever face was measured, and the conduction offsets on 40, many of them derived from measured gaps. They were 0.91 and 0.93 eV off (root mean square). Half of the valence offsets were within 0.38 eV, but 19 missed by over 1 eV, and the worst by 3.9 eV. Sorted afterwards, those with a face that is said to be made neutral by a partly filled plane, or with a warning of a field, did no better than predicting no change, and those with a gap of over 6 eV were about 1.2 eV off. The work and the dipole are unchecked. About a fifth of the library was added after this comparison: most of its magnets, ordered alloys and semimetals, every crystal of over 24 atoms, and those with Pr, Nd or a noble gas.", "properties": {"valence offset": {"bar": "missed, with a mean error in a change of 0.92 eV, against a bar of 0.35 and 1.76 for predicting no change", "least_change_taken_as_resolved": "0.95 eV"}, "conduction offset": {"bar": "missed, with a mean error in a change of 0.70 eV, against a bar of 0.35 and 1.42 for predicting no change", "least_change_taken_as_resolved": "0.95 eV"}}}, "known_limit": "Our DFT code often warns that a k-mesh, which is shifted off Γ, lacks the crystal's symmetry. For 107 bulk crystals with that warning, the HSE06 gaps were within 0.1 eV of VASP's. Its effect on the slabs is untested.", "warnings": ["Nothing tests how far the two crystals would react in time, or whether this interface could be grown. Other faces, endings or oxygen contents can give very different values."], "caution": "Some of these results are doubtful; see the notes after them.", "substrate": {"formula": "PtAs2", "space_group": "Pa-3", "lattice_lengths_A": [5.996, 5.996, 5.996], "face": "(100)", "cells_in_the_ending": 1, "outer_planes_before_relaxing": "As₂, Pt₂ at 0.7 Å, As₂ at 1.4 Å, As₂ at 3.0 Å", "on_the_relaxed_bare_face": "each element's outermost atom lies at a depth of 0.0 Å for As and 0.8 Å for Pt", "hse06_gap_eV": 0.64, "r2scan_rvv10_gap_without_spin_orbit_coupling_eV": 0.44, "spin_orbit_coupling_included": true, "bare_ionisation_energy_eV": 5.56, "bare_electron_affinity_eV": 4.92}, "film": {"formula": "TiCoSb", "space_group": "F-43m", "lattice_lengths_A": [5.84, 5.84, 5.84], "face": "(100)", "cells_in_the_ending": 2, "outer_planes_before_relaxing": "Co, Ti₂Sb₂ at 1.5 Å, Co₂ at 2.9 Å", "on_the_relaxed_bare_face": "each element's outermost atom lies at a depth of 0.0 Å for Co, 0.9 Å for Sb and 1.1 Å for Ti", "note": "The lattice lengths are the unstrained crystal's, and the bare levels the strained film's.", "hse06_gap_eV": 1.4, "r2scan_rvv10_gap_without_spin_orbit_coupling_eV": 1.21, "spin_orbit_coupling_included": true, "bare_ionisation_energy_eV": 4.73, "bare_electron_affinity_eV": 3.33}, "fit": "2 cells of TiCoSb(100) on 1 of PtAs₂(100), with [001] along [010], in 35.9 Å² and 96 atoms; the film is strained by +2.7% and +2.7% in the plane and −1.1% along its normal", "values": {"valence_offset_eV": -0.45, "conduction_offset_eV": 0.31, "work_of_separation_J_per_m2": 2.57, "shortest_distance_across_A": 2.5, "interface_dipole_eV": -1.29, "alignment": "straddling (type I), with the lower conduction edge in PtAs₂ and the higher valence edge in PtAs₂"}, "standard_errors": {}, "definitions": {"valence_offset_eV": "The film's valence edge less the substrate's.", "conduction_offset_eV": "The film's conduction edge less the substrate's.", "work_of_separation_J_per_m2": "The energy to part the interface into two relaxed slabs, with the film still strained.", "shortest_distance_across_A": "The shortest distance between an atom of the substrate and one of the film.", "interface_dipole_eV": "How far joining raises the film's levels against the substrate's, from where a common vacuum level puts them."}, "search": ["the learned potential PET-MAD, with D3's dispersion, relaxed 32 placings, and has a work of separation of 2.65 J/m² for this one", "PtAs₂ ends, before relaxing and in one cell of its face, in As₂, Pt₂ at 0.7 Å, As₂ at 1.4 Å, As₂ at 3.0 Å", "TiCoSb(100) is made neutral by a partly filled outer plane, and ends, before relaxing and in 2 cells of its face, in Co, Ti₂Sb₂ at 1.5 Å, Co₂ at 2.9 Å"], "other_endings": [], "bonding": "shortest distance across 2.50 Å (Co–As, the film's atom first); contacts within 1.17 times their covalent radii and 0.7 Å of both atoms' shortest: Co–As 5.6 per nm² at 2.50–2.82 Å, Ti–As 5.6 per nm² at 2.54–2.59 Å, Co–Pt 5.6 per nm² at 2.70–2.96 Å, Sb–Pt 5.6 per nm² at 3.07–3.11 Å", "structure": {"cell_A": [[5.996, 0.0, 0.0], [0.0, 5.996, 0.0], [0.0, 0.0, 60.48]], "symbols": "As As Pt Pt As As As As Pt Pt As As As As Pt Pt As As As As Pt Pt As As As As Pt Pt As As As As Pt Pt As As As As Pt Pt As As As As Pt Pt As As Co Ti Sb Ti Sb Co Co Ti Sb Ti Sb Co Co Ti Sb Ti Sb Co Co Ti Sb Ti Sb Co Co Ti Sb Ti Sb Co Co Ti Sb Ti Sb Co Co Ti Sb Ti Sb Co Co Ti Sb Ti Sb Co", "substrate_atoms": 48, "positions_from_the_learned_potential_A": [[3.76, 3.82, 7.28], [5.23, 0.82, 7.28], [5.93, 3.02, 8.06], [3.06, 0.02, 8.06], [2.29, 2.33, 8.52], [0.7, 5.33, 8.52], [3.7, 5.29, 10.28], [5.29, 2.29, 10.27], [0.01, 5.99, 10.92], [2.99, 2.99, 10.92], [2.29, 0.71, 11.61], [0.71, 3.7, 11.61], [3.7, 3.7, 13.22], [5.3, 0.7, 13.22], [0.0, 3.0, 13.92], [3.0, 0.0, 13.92], [2.3, 2.3, 14.62], [0.7, 5.3, 14.62], [3.7, 5.3, 16.22], [5.3, 2.3, 16.22], [0.0, 0.0, 16.92], [3.0, 3.0, 16.92], [2.3, 0.7, 17.62], [0.7, 3.7, 17.62], [3.7, 3.7, 19.22], [5.3, 0.7, 19.22], [0.0, 3.0, 19.92], [3.0, 0.0, 19.92], [2.3, 2.3, 20.61], [0.7, 5.3, 20.61], [3.7, 5.3, 22.22], [5.3, 2.3, 22.22], [0.0, 0.0, 22.92], [3.0, 3.0, 22.92], [2.3, 0.7, 23.61], [0.7, 3.7, 23.61], [3.69, 3.7, 25.21], [5.29, 0.71, 25.21], [5.98, 3.0, 25.92], [3.0, 0.01, 25.91], [2.3, 2.31, 26.59], [0.69, 5.3, 26.58], [3.7, 5.29, 28.24], [5.27, 2.27, 28.22], [5.98, 5.95, 28.86], [2.99, 3.02, 28.86], [2.27, 0.73, 29.58], [0.65, 3.69, 29.57], [1.14, 2.06, 53.2], [2.5, 3.42, 51.98], [5.5, 3.71, 52.22], [5.78, 0.71, 51.99], [2.78, 0.43, 52.22], [1.15, 5.06, 50.66], [4.14, 2.07, 50.66], [2.64, 0.57, 49.27], [5.64, 0.57, 49.2], [5.64, 3.56, 49.27], [2.64, 3.56, 49.2], [1.14, 2.07, 47.79], [4.14, 5.06, 47.79], [2.64, 3.56, 46.35], [5.64, 3.56, 46.35], [5.64, 0.57, 46.35], [2.64, 0.57, 46.35], [1.14, 5.06, 44.91], [4.14, 2.07, 44.91], [2.64, 0.57, 43.46], [5.64, 0.57, 43.46], [5.64, 3.56, 43.46], [2.64, 3.56, 43.46], [1.14, 2.07, 42.02], [4.14, 5.06, 42.02], [2.64, 3.56, 40.58], [5.64, 3.56, 40.58], [5.64, 0.57, 40.58], [2.64, 0.57, 40.58], [1.14, 5.06, 39.13], [4.14, 2.07, 39.13], [2.64, 0.57, 37.69], [5.64, 0.57, 37.69], [5.64, 3.56, 37.69], [2.64, 3.56, 37.69], [1.14, 2.07, 36.25], [4.14, 5.06, 36.25], [2.65, 3.57, 34.83], [5.65, 3.57, 34.81], [5.63, 0.57, 34.79], [2.63, 0.57, 34.84], [1.13, 5.08, 33.35], [4.15, 2.05, 33.39], [2.71, 0.5, 32.04], [5.67, 0.64, 31.83], [5.63, 3.63, 31.92], [2.64, 3.52, 31.95], [4.08, 5.05, 30.61]], "relaxed_positions_A": [[3.76, 3.82, 7.28], [5.23, 0.82, 7.28], [5.93, 3.02, 8.06], [3.06, 0.02, 8.06], [2.29, 2.33, 8.52], [0.7, 5.33, 8.52], [3.7, 5.29, 10.28], [5.29, 2.29, 10.27], [0.01, 5.99, 10.92], [2.99, 2.99, 10.92], [2.29, 0.71, 11.61], [0.71, 3.7, 11.61], [3.7, 3.7, 13.22], [5.3, 0.7, 13.22], [0.0, 3.0, 13.92], [3.0, 0.0, 13.92], [2.3, 2.3, 14.62], [0.7, 5.3, 14.62], [3.7, 5.3, 16.22], [5.3, 2.3, 16.22], [0.0, 0.0, 16.92], [3.0, 3.0, 16.92], [2.3, 0.7, 17.62], [0.7, 3.7, 17.62], [3.7, 3.7, 19.22], [5.3, 0.7, 19.22], [0.0, 3.0, 19.92], [3.0, 0.0, 19.92], [2.3, 2.3, 20.61], [0.7, 5.3, 20.61], [3.7, 5.3, 22.22], [5.3, 2.3, 22.22], [0.0, 0.0, 22.92], [3.0, 3.0, 22.92], [2.3, 0.7, 23.61], [0.7, 3.7, 23.61], [3.68, 3.71, 25.22], [5.28, 0.71, 25.21], [5.97, 3.0, 25.91], [2.98, 0.01, 25.91], [2.27, 2.31, 26.6], [0.67, 5.3, 26.58], [3.65, 5.31, 28.24], [5.22, 2.3, 28.23], [5.96, 5.98, 28.85], [2.92, 3.03, 28.9], [2.24, 0.74, 29.59], [0.59, 3.72, 29.58], [1.21, 2.0, 53.23], [2.57, 3.37, 52.02], [5.58, 3.65, 52.26], [5.86, 0.66, 52.02], [2.85, 0.38, 52.26], [1.22, 5.01, 50.69], [4.22, 2.01, 50.69], [2.72, 0.51, 49.3], [5.72, 0.51, 49.23], [5.72, 3.51, 49.3], [2.72, 3.51, 49.23], [1.22, 2.01, 47.83], [4.22, 5.01, 47.83], [2.72, 3.51, 46.39], [5.72, 3.51, 46.39], [5.72, 0.51, 46.39], [2.72, 0.51, 46.39], [1.22, 5.01, 44.94], [4.22, 2.01, 44.94], [2.72, 0.51, 43.5], [5.72, 0.51, 43.5], [5.72, 3.51, 43.5], [2.72, 3.51, 43.5], [1.22, 2.01, 42.06], [4.22, 5.01, 42.06], [2.72, 3.51, 40.61], [5.72, 3.51, 40.61], [5.72, 0.51, 40.61], [2.72, 0.51, 40.61], [1.22, 5.01, 39.17], [4.22, 2.01, 39.17], [2.72, 0.51, 37.73], [5.72, 0.51, 37.73], [5.72, 3.51, 37.73], [2.72, 3.51, 37.73], [1.22, 2.01, 36.28], [4.22, 5.01, 36.28], [2.73, 3.52, 34.84], [5.73, 3.5, 34.85], [5.7, 0.5, 34.82], [2.71, 0.52, 34.87], [1.21, 5.02, 33.38], [4.22, 2.0, 33.44], [2.81, 0.41, 32.05], [5.78, 0.65, 31.88], [5.66, 3.67, 32.0], [2.73, 3.44, 31.93], [4.21, 5.02, 30.66]], "largest_force_eV_per_A": 0.022}, "notes_on_the_results": {"warnings": ["Alone, the slab of PtAs₂ has states deep in its gap, as a face that isn't fully reconstructed does. Its bare levels, the dipole and the work may therefore be far from a real surface's, and so may the line-up where the crystals hardly bond.", "Alone, the slab of TiCoSb has states deep in its gap, as a face that isn't fully reconstructed does. Its bare levels, the dipole and the work may therefore be far from a real surface's, and so may the line-up where the crystals hardly bond.", "The joined cell has next to no gap in r²SCAN, so the offsets depend on how the states there are filled.", "The comparison with measurements had no search of the whole zone, and took every spin–orbit shift from r²SCAN, so it doesn't test how the edges of PtAs₂ are found here."]}, "run_times": ["structure search with the learned potential PET-MAD and D3 (96 atoms): 137 s on 16 vCPUs (Intel Xeon).", "r²SCAN+rVV10 potentials and edges of a bulk crystal in our DFT code, 2 runs (3 to 12 atoms): 6 to 10 s each on 16 vCPUs (AMD EPYC, Intel Xeon).", "HSE06 band edges of a bulk crystal in our DFT code, 2 runs (3 to 12 atoms): 9 to 10 s each on 16 vCPUs (AMD EPYC).", "r²SCAN+rVV10 relaxation of a slab in our DFT code, 3 runs (48 to 96 atoms): 150 to 935 s each on 16 vCPUs (AMD EPYC, Intel Xeon).", "r²SCAN+rVV10 single point of a slab in our DFT code, 3 runs (48 to 96 atoms): 45 to 208 s each on 16 vCPUs (Intel Xeon).", "HSE06 band edges of PtAs₂, at listed points and over the zone, in our DFT code (12 atoms): 17 s on 16 vCPUs (AMD EPYC).", "HSE06 band edges of TiCoSb, at listed points and over the zone, in our DFT code (3 atoms): 13 s on 16 vCPUs (AMD EPYC)."]}